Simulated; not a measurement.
{"material": "P6₃/mmc Hf(10-10) on I4/m Ga₂Te₅(100)", "family": "metals on semiconductors and insulators", "design": {"substrate": "Ga2Te5", "film": "Hf", "fit": 1}, "method": "One abrupt interface between two stoichiometric slabs in vacuum, at 0 K, with the film strained to the substrate. Indices are on the axes of each space group's standard setting. Each crystal was relaxed beforehand in r²SCAN+rVV10 in VASP. The learned potential PET-MAD ranked its faces and endings, and with D3 chose the arrangement, and but for magnetic metals and some other magnets set the film's thinning and inner displacements and each slab's far face, which DFT holds as they are. r²SCAN+rVV10 in our DFT code (PAW, 480 eV, dipole correction) relaxed up to 6 Å on each side of the interface, and the same atoms of each slab alone, for up to three pairs of endings. The values are those of the pair with the highest work of separation less the cost of its two cuts, which is the potential's less what the bare slabs gain in DFT. Band edges are those of the unstrained bulk crystals in HSE06, plus any spin–orbit shift from r²SCAN in VASP, lined up by the atoms' potentials in each slab's middle, and followed to the interface along any field there.", "check_against_measurements": {"summary": "The barriers were compared with published measurements on 249 pairs, whatever face was measured and with a pair's two barriers related by its measured gap, and were 0.45 eV off for electrons and 0.53 for holes (root mean square), with the largest misses on wide gaps. Their differences between two substrates under one metal beat predicting none, though for electrons only narrowly without the gaps of over 5 eV, but those between two metals on one substrate didn't: they were 0.44 eV off against 0.38, though 70% of those measured at 0.2 eV or more had the right sign. The works were compared with those of 62 pairs, mostly from liquid drops on ceramics or glass and then raised by 28% (the median by which the solid metals' calculated surface energies exceed their liquids' measured surface tensions), and were 0.76 J/m² too high on average, most of all on nitrides, SiC and diamond, and their differences were worse than predicting none (1.04 against 0.54 J/m²). The dipole is unchecked. Where two metals' barriers were calculated to differ by 0.65 eV or more, the measured difference was typically a third of that, so a ranking of metals is the calculation's, and may not hold in real contacts. The 25 electron barriers that were calculated at 0.6 eV or less, with 1.5 eV or more for holes, were 0.5 eV too low on average. About a fifth of the library was added after this comparison: most of its magnets, ordered alloys and semimetals, every crystal of over 24 atoms, and those with Pr, Nd or a noble gas. Eleven electron barriers with those metals, seven of them Cr's, were then 0.77 eV off, or 0.43 without Cr on BN, which was 2.2 eV too low. Three more were stopped unfinished.", "properties": {"electron barrier": {"bar": "missed, with an error in a change of substrate of 0.63 eV, against a bar of 0.40 and 1.31 for predicting no change", "least_change_taken_as_resolved": "0.65 eV"}, "hole barrier": {"bar": "missed, with an error in a change of substrate of 0.80 eV, against a bar of 0.40 and 1.71 for predicting no change", "least_change_taken_as_resolved": "0.8 eV"}}, "failed": {"a barrier's change between two metals on one substrate": "an error of 0.44 eV, against a bar of 0.40 and 0.38 for predicting no change", "work of separation": "an error in a change of 1.04 J/m², against a bar of 0.45 and 0.54 for predicting no change"}}, "known_limit": "Against measurements of liquid metals on crystals with a gap, this method's works of separation did worse than predicting no change. They are those of ideal, clean faces, and can be many times the measured ones, above all on diamond, SiC and nitrides.", "warnings": ["Nothing tests how far the two crystals would react in time, or whether this interface could be grown. Other faces, endings or oxygen contents can give very different values."], "caution": "Some of these results are doubtful; see the notes after them.", "substrate": {"formula": "Ga2Te5", "space_group": "I4/m", "lattice_lengths_A": [8.016, 8.016, 6.861], "face": "(100)", "cells_in_the_ending": 1, "outer_planes_before_relaxing": "Te₂, Ga₂Te at 1.5 Å, Te₂ at 2.9 Å", "on_the_relaxed_bare_face": "each element's outermost atom lies at a depth of 0.0 Å for Te and 1.4 Å for Ga", "hse06_gap_eV": 1.5, "r2scan_rvv10_gap_without_spin_orbit_coupling_eV": 1.18, "spin_orbit_coupling_included": true, "bare_ionisation_energy_eV": 5.9, "bare_electron_affinity_eV": 4.4}, "film": {"formula": "Hf", "space_group": "P6_3/mmc", "lattice_lengths_A": [3.183, 3.183, 5.022], "face": "(10-10)", "cells_in_the_ending": 1, "outer_planes_before_relaxing": "Hf, Hf at 0.9 Å, Hf at 2.8 Å", "note": "The lattice lengths are the unstrained crystal's, and the bare levels the strained film's.", "bare_work_function_eV": 3.92}, "fit": "7 cells of Hf(10-10) on 2 of Ga₂Te₅(100), with [1-21-1] along [01-1], in 110.0 Å² and 154 atoms; the film is strained by +0.8% and −2.5% in the plane and +0.6% along its normal", "values": {"electron_barrier_eV": 0.66, "hole_barrier_eV": 0.83, "work_of_separation_J_per_m2": 2.76, "shortest_distance_across_A": 2.76, "interface_dipole_eV": -1.14}, "standard_errors": {}, "definitions": {"electron_barrier_eV": "The substrate's conduction edge less the Fermi level.", "hole_barrier_eV": "The Fermi level less the substrate's valence edge.", "work_of_separation_J_per_m2": "The energy to part the interface into two relaxed slabs, with the film still strained.", "shortest_distance_across_A": "The shortest distance between an atom of the substrate and one of the film.", "interface_dipole_eV": "How far joining raises the film's levels against the substrate's, from where a common vacuum level puts them."}, "search": ["the learned potential PET-MAD, with D3's dispersion, relaxed 32 placings, and has a work of separation of 2.80 J/m² for this one", "Ga₂Te₅ ends, before relaxing and in one cell of its face, in Te₂, Ga₂Te at 1.5 Å, Te₂ at 2.9 Å", "Hf ends, before relaxing and in one cell of its face, in Hf, Hf at 0.9 Å, Hf at 2.8 Å"], "other_endings": [], "bonding": "shortest distance across 2.76 Å (Hf–Ga, the film's atom first); contacts within 1.17 times their covalent radii and 0.7 Å of both atoms' shortest: Hf–Ga 7.3 per nm² at 2.76–3.18 Å, Hf–Te 27.3 per nm² at 2.78–3.44 Å", "structure": {"cell_A": [[6.861, 8.016, 0.0], [-6.861, 8.016, 0.0], [0.0, 0.0, 50.4]], "symbols": "Te Te Ga Ga Te Te Te Te Te Ga Ga Te Te Te Te Te Ga Ga Te Te Te Te Te Ga Ga Te Te Te Te Te Ga Ga Te Te Te Te Te Ga Ga Te Te Te Te Te Ga Ga Te Te Te Te Te Ga Ga Te Te Te Te Te Ga Ga Te Te Te Te Te Ga Ga Te Te Te Te Te Ga Ga Te Te Te Te Te Ga Ga Te Te Te Hf Hf Hf Hf Hf Hf Hf Hf Hf Hf Hf Hf Hf Hf Hf Hf Hf Hf Hf Hf Hf Hf Hf Hf Hf Hf Hf Hf Hf Hf Hf Hf Hf Hf Hf Hf Hf Hf Hf Hf Hf Hf Hf Hf Hf Hf Hf Hf Hf Hf Hf Hf Hf Hf Hf Hf Hf Hf Hf Hf Hf Hf Hf Hf Hf Hf Hf Hf Hf Hf", "substrate_atoms": 84, "positions_from_the_learned_potential_A": [[-3.43, 9.3, 7.12], [-0.0, 6.47, 7.04], [-5.19, 7.83, 8.44], [-1.67, 7.83, 8.45], [-3.43, 11.84, 8.72], [-0.0, 9.4, 9.83], [3.43, 6.61, 10.04], [-0.0, 5.33, 10.99], [-3.43, 10.47, 11.13], [-1.72, 12.02, 12.48], [1.72, 4.01, 12.48], [0.0, 0.0, 12.48], [3.43, 5.49, 13.84], [-0.0, 2.64, 13.97], [-3.43, 9.38, 15.0], [-0.0, 6.53, 15.13], [-5.15, 8.02, 16.49], [-1.72, 8.02, 16.49], [3.43, 4.01, 16.49], [-0.0, 1.48, 17.85], [3.43, 6.65, 17.97], [0.0, 5.37, 19.01], [-3.43, 10.54, 19.13], [-1.72, 12.02, 20.5], [1.72, 4.01, 20.5], [0.0, 0.0, 20.5], [3.43, 5.49, 21.86], [0.0, 2.64, 21.98], [-3.43, 9.38, 23.02], [-0.0, 6.53, 23.14], [-5.15, 8.02, 24.5], [-1.72, 8.02, 24.5], [3.43, 4.01, 24.5], [0.08, 1.16, 26.14], [3.45, 6.69, 26.05], [0.05, 5.26, 26.87], [-3.4, 9.4, 28.34], [-1.21, 11.0, 29.33], [1.68, 3.31, 26.4], [-0.04, 14.74, 29.01], [3.63, 4.72, 29.93], [0.42, 2.67, 29.93], [3.43, 9.3, 7.12], [-0.0, 14.49, 7.04], [1.67, 7.83, 8.44], [5.19, 7.83, 8.45], [3.43, 11.84, 8.72], [-0.0, 1.38, 9.83], [-3.43, 6.61, 10.04], [-0.0, 13.35, 10.99], [3.43, 10.47, 11.13], [-1.72, 4.01, 12.48], [1.72, 12.02, 12.48], [0.0, 8.02, 12.48], [-3.43, 5.49, 13.84], [-0.0, 10.66, 13.97], [3.43, 9.38, 15.0], [-0.0, 14.55, 15.13], [1.72, 8.02, 16.49], [5.15, 8.02, 16.49], [3.43, 12.02, 16.49], [0.0, 9.5, 17.85], [-3.43, 6.65, 17.97], [0.0, 13.39, 19.01], [3.43, 10.54, 19.13], [-1.72, 4.01, 20.5], [1.72, 12.02, 20.5], [0.0, 8.02, 20.5], [-3.43, 5.49, 21.86], [-0.0, 10.66, 21.98], [3.43, 9.38, 23.02], [-0.0, 14.55, 23.14], [1.72, 8.02, 24.5], [5.15, 8.02, 24.5], [-3.43, 4.01, 24.5], [-0.03, 9.24, 26.1], [-3.43, 6.59, 25.95], [-0.25, 12.18, 27.08], [3.57, 10.7, 27.12], [-1.61, 4.13, 28.57], [1.59, 11.35, 28.8], [0.08, 7.57, 29.66], [-3.51, 6.13, 29.8], [3.72, 8.89, 30.04], [2.94, 8.73, 43.36], [3.43, 11.59, 42.44], [4.41, 9.31, 40.67], [-1.96, 4.16, 39.69], [2.95, 8.73, 37.88], [3.44, 11.6, 36.93], [4.53, 9.27, 35.18], [-1.95, 4.05, 33.98], [2.98, 8.88, 32.79], [3.52, 11.55, 31.19], [-1.96, 12.16, 43.36], [5.39, 7.01, 42.44], [-0.49, 12.74, 40.67], [0.01, 15.61, 39.69], [-1.95, 12.17, 37.88], [5.4, 7.02, 36.93], [-0.53, 12.77, 35.1], [0.2, 15.39, 33.74], [-1.68, 11.98, 32.31], [5.29, 6.85, 31.33], [-0.0, 7.58, 43.36], [0.49, 10.45, 42.44], [1.47, 8.16, 40.67], [1.97, 11.03, 39.69], [0.01, 7.59, 37.88], [0.5, 10.45, 36.93], [1.48, 8.17, 35.22], [1.83, 11.33, 33.85], [-0.21, 7.67, 32.68], [0.74, 10.06, 31.16], [1.96, 3.0, 43.36], [2.45, 5.87, 42.44], [-3.43, 11.6, 40.67], [3.93, 6.45, 39.69], [1.97, 3.01, 37.88], [2.46, 5.87, 36.93], [-3.44, 11.6, 35.03], [3.9, 6.42, 34.09], [2.07, 3.27, 32.24], [2.11, 6.48, 31.41], [-2.94, 6.44, 43.36], [-2.45, 9.3, 42.44], [-1.47, 7.02, 40.67], [-0.98, 9.88, 39.69], [-2.93, 6.44, 37.88], [-2.44, 9.31, 36.93], [-1.53, 7.0, 35.23], [-0.96, 9.9, 34.25], [-3.16, 6.35, 32.62], [-2.29, 8.8, 30.89], [-0.98, 1.86, 43.36], [-0.49, 4.72, 42.44], [0.49, 2.43, 40.67], [0.99, 5.3, 39.69], [-0.97, 1.86, 37.88], [-0.48, 4.73, 36.93], [0.56, 2.39, 35.0], [0.91, 5.32, 34.06], [-0.93, 1.79, 32.35], [-0.75, 5.11, 31.15], [0.98, 13.31, 43.36], [-5.39, 8.16, 42.44], [-4.41, 5.87, 40.67], [-3.92, 8.74, 39.69], [0.99, 13.31, 37.88], [-5.38, 8.16, 36.93], [-4.38, 5.92, 35.24], [-3.87, 8.86, 33.77], [0.95, 13.19, 31.5], [-5.34, 8.26, 30.98]], "relaxed_positions_A": [[-3.43, 9.3, 7.12], [-0.0, 6.47, 7.04], [-5.19, 7.83, 8.44], [-1.67, 7.83, 8.45], [-3.43, 11.84, 8.72], [-0.0, 9.4, 9.83], [3.43, 6.61, 10.04], [-0.0, 5.33, 10.99], [-3.43, 10.47, 11.13], [-1.72, 12.02, 12.48], [1.72, 4.01, 12.48], [0.0, 0.0, 12.48], [3.43, 5.49, 13.84], [0.0, 2.64, 13.97], [-3.43, 9.38, 15.0], [0.0, 6.53, 15.13], [-5.15, 8.02, 16.49], [-1.72, 8.02, 16.49], [3.43, 4.01, 16.49], [0.0, 1.48, 17.85], [3.43, 6.65, 17.97], [0.0, 5.37, 19.01], [-3.43, 10.54, 19.13], [-1.72, 12.02, 20.5], [1.72, 4.01, 20.5], [0.0, 0.0, 20.5], [3.43, 5.49, 21.86], [0.0, 2.64, 21.98], [-3.43, 9.38, 23.02], [0.0, 6.53, 23.14], [-5.15, 8.02, 24.5], [-1.72, 8.02, 24.5], [3.43, 4.01, 24.5], [0.08, 1.18, 26.12], [3.45, 6.67, 26.04], [0.12, 5.27, 26.81], [-3.52, 9.31, 28.46], [-1.12, 10.98, 29.46], [1.79, 3.27, 26.49], [-0.01, 14.62, 28.95], [3.64, 4.57, 30.0], [0.38, 2.59, 30.06], [3.43, 9.3, 7.12], [-0.0, 14.49, 7.04], [1.67, 7.83, 8.44], [5.19, 7.83, 8.45], [3.43, 11.84, 8.72], [-0.0, 1.38, 9.83], [-3.43, 6.61, 10.04], [-0.0, 13.35, 10.99], [3.43, 10.47, 11.13], [-1.72, 4.01, 12.48], [1.72, 12.02, 12.48], [0.0, 8.02, 12.48], [-3.43, 5.49, 13.84], [0.0, 10.66, 13.97], [3.43, 9.38, 15.0], [0.0, 14.55, 15.13], [1.72, 8.02, 16.49], [5.15, 8.02, 16.49], [3.43, 12.02, 16.49], [0.0, 9.5, 17.85], [-3.43, 6.65, 17.97], [0.0, 13.39, 19.01], [3.43, 10.54, 19.13], [-1.72, 4.01, 20.5], [1.72, 12.02, 20.5], [0.0, 8.02, 20.5], [-3.43, 5.49, 21.86], [0.0, 10.66, 21.98], [3.43, 9.38, 23.02], [0.0, 14.55, 23.14], [1.72, 8.02, 24.5], [5.15, 8.02, 24.5], [-3.43, 4.01, 24.5], [-0.05, 9.1, 26.26], [-3.43, 6.58, 25.92], [-0.34, 11.9, 26.97], [3.64, 10.79, 27.2], [-1.45, 4.23, 28.63], [1.62, 11.56, 28.79], [0.08, 7.39, 29.73], [-3.48, 6.11, 29.79], [3.71, 8.8, 30.1], [3.01, 8.64, 43.43], [3.5, 11.5, 42.51], [4.48, 9.21, 40.74], [-1.89, 4.06, 39.75], [3.02, 8.64, 37.95], [3.51, 11.51, 37.0], [4.62, 9.15, 35.24], [-1.95, 4.0, 34.03], [2.99, 8.75, 32.88], [3.64, 11.5, 31.16], [-1.89, 12.07, 43.43], [5.46, 6.92, 42.51], [-0.42, 12.65, 40.74], [0.07, 15.51, 39.75], [-1.89, 12.08, 37.95], [5.47, 6.92, 37.0], [-0.45, 12.68, 35.17], [0.29, 15.25, 33.67], [-1.49, 11.81, 32.35], [5.32, 6.72, 31.31], [0.07, 7.49, 43.43], [0.56, 10.35, 42.51], [1.54, 8.07, 40.74], [2.03, 10.93, 39.75], [0.07, 7.5, 37.95], [0.57, 10.36, 37.0], [1.59, 8.08, 35.34], [1.85, 11.28, 33.72], [-0.09, 7.67, 32.75], [0.87, 9.95, 31.06], [2.03, 2.91, 43.43], [2.52, 5.77, 42.51], [-3.36, 11.5, 40.74], [3.99, 6.35, 39.75], [2.04, 2.91, 37.95], [2.53, 5.78, 37.0], [-3.38, 11.5, 35.12], [3.99, 6.32, 34.16], [2.13, 3.2, 32.32], [2.15, 6.4, 31.48], [-2.87, 6.35, 43.43], [-2.38, 9.21, 42.51], [-1.4, 6.92, 40.74], [-0.91, 9.79, 39.75], [-2.87, 6.35, 37.95], [-2.37, 9.21, 37.0], [-1.48, 6.9, 35.21], [-0.89, 9.83, 34.35], [-3.3, 6.22, 32.61], [-2.25, 8.72, 30.92], [-0.91, 1.76, 43.43], [-0.42, 4.63, 42.51], [0.56, 2.34, 40.74], [1.05, 5.21, 39.75], [-0.91, 1.77, 37.95], [-0.41, 4.63, 37.0], [0.59, 2.29, 35.12], [0.99, 5.25, 34.17], [-0.91, 1.69, 32.52], [-0.65, 4.99, 31.4], [1.05, 13.22, 43.43], [-5.32, 8.06, 42.51], [-4.34, 5.78, 40.74], [-3.85, 8.64, 39.75], [1.06, 13.22, 37.95], [-5.31, 8.07, 37.0], [-4.31, 5.83, 35.29], [-3.8, 8.79, 33.73], [0.99, 13.09, 31.32], [-5.3, 8.18, 30.96]], "largest_force_eV_per_A": 0.035}, "notes_on_the_results": {"warnings": ["The joined cell has rearranged, moving an atom of Te in Ga₂Te₅ by 4.2 Å, and another search could end elsewhere.", "The crystals have begun to react or mix, and the values include that. These atoms have lost at least half of their shortest bonds to their own crystal, and are bonded to the other: 3 Te of Ga₂Te₅ (from Ga to Hf)."]}, "run_times": ["structure search with the learned potential PET-MAD and D3 (154 atoms): 345 s on 16 vCPUs (AMD EPYC).", "r²SCAN+rVV10 potentials and edges of a bulk crystal in our DFT code (7 atoms): 7 s on 16 vCPUs (Intel Xeon).", "HSE06 band edges of a bulk crystal in our DFT code (7 atoms): 8 s on 16 vCPUs (AMD EPYC).", "r²SCAN+rVV10 relaxation of a slab in our DFT code, 3 runs (70 to 154 atoms): 88 to 3,306 s each on 16 vCPUs (AMD EPYC, Intel Xeon).", "r²SCAN+rVV10 single point of a slab in our DFT code (154 atoms): 437 s on 60 vCPUs (AMD EPYC).", "r²SCAN+rVV10 single point of a slab in our DFT code, 2 runs (70 to 84 atoms): 244 to 319 s each on 16 vCPUs (AMD EPYC, Intel Xeon)."]}